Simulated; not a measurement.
{"title": "Nb dissolved in NbO-type WN", "series": ["Guests in NbO-type WN, between the sites", "Guests in NbO-type WN, on the W site", "Nb in conducting nitrides, between the sites", "Nb in conducting nitrides, on a metal's site"], "method": "Plane-wave PAW DFT in our DFT code, in a neutral periodic cell of the ideal crystal, of fixed size, at 0 K, with no zero-point energy or spin–orbit coupling. The learned potential PET-OMat-S 1.0 proposed starting structures, and gives none of the values. r²SCAN relaxed them with quicker settings: a 2×2×2 k-mesh, a smearing of 0.2 eV, coarser grids, larger cores for a host's late metals, and plane waves that fade out around 390 eV. r²SCAN's energies are single points at those structures, on a 6×6×6 mesh (interpolated from a coarser one) with that cutoff at 510 eV and a search for lower electronic and magnetic states, and are extrapolated from a smearing of 0.1 eV to none. PBEsol, RPBE and optB86b-vdW gave single points on the coarse mesh, with spin only where r²SCAN has moments and with those structures stretched to each one's own lattice, and take r²SCAN's correction for the mesh.", "definitions": "A solution energy is that of putting one guest atom in the crystal, and is positive where that costs energy. The guest comes from body-centred cubic Nb. A removed host atom goes to a reservoir at either of two limits. Each is where the host meets that pure element (body-centred cubic W; N₂ gas) or, if that comes first, where the other element's vacancies cost nothing. Each method has its own limits, which are named as in r²SCAN. These are outer bounds, which ignore antisites, the host's other compounds and any that the guest would form. A relaxation volume is by how much the defect would swell a free crystal, from the cell's pressure. The strain energy is roughly what that swelling would take off the solution energy, and hasn't been taken off. A route's highest saddle includes the making of any vacancy, and so is its activation energy in equilibrium, along its easiest direction. Routes and sites that aren't listed aren't compared, and may be lower.", "known_errors": "These solution energies haven't been checked against measurements. Interstitials' barriers in compounds haven't been checked against measurements. In tests, a final mesh 1.6 times as dense moved 9 solution energies by 0.03 eV on average (0.9% of their size, and 0.06 eV at most). Cells of twice the size moved 15 solution energies by 0.05 eV on average (1.4% of their size, and 0.19 eV at most). VASP in our DFT code's place moved 9 solution energies by 0.01 eV on average (0.3% of their size, and 0.03 eV at most).", "doubts": ["Some of these results are doubtful; see the notes after them."], "host": {"name": "NbO-type WN", "structure": "NbO type, which is rock salt with ordered vacancies on a quarter of both sites", "space_group": "Pm-3m (221)", "r²SCAN lattice constants, Å": [4.101, 4.101, 4.101], "r²SCAN bulk modulus, GPa": 371, "supercell": "96 sites, at least 11.6 Å from their images", "formation energy, eV per atom": {"r²SCAN": -0.48, "PBEsol": -0.55, "RPBE": -0.24, "optB86b-vdW": -0.54}, "r²SCAN mean Bader charges, e": {"W": 1.51, "N": -1.51}, "r²SCAN chemical potentials, in eV from the pure elements'": {"W-rich": {"W": 0.0, "N": -0.96}, "N-rich": {"W": -0.96, "N": 0.0}}}, "sites": {"on the W site": {"solution energy, eV": {"against pure W": {"r²SCAN": -0.9, "PBEsol": -0.79, "RPBE": -0.83, "optB86b-vdW": -0.82}, "W-rich": {"r²SCAN": -0.9, "PBEsol": -0.79, "RPBE": -0.83, "optB86b-vdW": -0.82}, "N-rich": {"r²SCAN": -1.86, "PBEsol": -1.88, "RPBE": -1.31, "optB86b-vdW": -1.9}}, "agreement": "r²SCAN, PBEsol, RPBE and optB86b-vdW put its value against pure W from -0.90 to -0.79 eV, a spread of 12% of r²SCAN's value.", "in r²SCAN": {"guest's nearest atoms' distances, Å": {"N": [2.09, 2.09, 2.09, 2.09]}, "guest's Bader charge, e": 1.73, "guest's Bader volume, Å³": 11.2, "guest's moment, μB": 0.0, "relaxation volume, Å³": 1.8, "those distances in the perfect crystal, Å": {"N": [2.05, 2.05, 2.05, 2.05]}, "guest's distance from the site, Å": 0.0, "largest move of a host atom, Å": 0.04, "strain energy of the fixed cell, eV": 0.0, "atoms around the guest (x y z from it, Å)": "N 2.09 0.00 0.00; N 0.00 0.00 -2.09; N 0.00 0.00 2.09; N -2.09 0.00 0.00; W 2.07 -2.05 0.00; W -2.07 -2.04 0.00; W -2.07 2.05 0.00; W 0.00 -2.05 -2.07; W 2.07 2.05 0.00; W 0.00 -2.05 2.07; W 0.00 2.05 -2.07; W 0.00 2.05 2.07"}}, "added, as an interstitial": {"solution energy, eV": {"r²SCAN": -0.63, "PBEsol": -1.11, "RPBE": -0.55, "optB86b-vdW": -0.96}, "agreement": "r²SCAN, PBEsol, RPBE and optB86b-vdW put it from -1.11 to -0.55 eV, a spread of 89% of r²SCAN's value.", "in r²SCAN": {"form": "The guest lies off the sites, 2.05 Å from the nearest.", "guest's nearest atoms' distances, Å": {"N": [2.16, 2.16, 2.17, 2.17, 2.17, 2.17]}, "guest's Bader charge, e": 1.76, "guest's Bader volume, Å³": 9.9, "guest's moment, μB": 0.0, "relaxation volume, Å³": 8.8, "atoms around the guest (x y z from it, Å)": "N 0.00 0.00 -2.16; N 0.00 0.00 2.16; N 0.00 -2.17 0.00; N 2.17 0.00 0.00; N -2.17 0.00 0.00; N 0.00 2.17 0.00; W 0.00 -2.05 2.10; W 2.05 0.00 -2.10; W -2.05 0.00 -2.10; W 0.00 2.05 2.10; W 2.08 -2.08 0.00; W -2.08 -2.08 0.00; W 2.08 2.08 0.00; W -2.08 2.08 0.00; W 0.00 -2.13 -2.10; W 2.13 0.00 2.10; W -2.13 0.00 2.10; W 0.00 2.13 -2.10", "strain energy of the fixed cell, eV": 0.08}}}, "compared": {"W-rich": {"lowest of these sites": {"r²SCAN": "W site", "PBEsol": "interstitial", "RPBE": "W site", "optB86b-vdW": "interstitial"}, "each route's highest saddle over the guest on its lowest site, eV": {"as an interstitial": {"r²SCAN": 7.04, "PBEsol": 7.04, "RPBE": 6.83, "optB86b-vdW": 6.8}}}, "N-rich": {"lowest of these sites": {"r²SCAN": "W site", "PBEsol": "W site", "RPBE": "W site", "optB86b-vdW": "W site"}, "each route's highest saddle over the guest on its lowest site, eV": {"as an interstitial": {"r²SCAN": 8.0, "PBEsol": 7.81, "RPBE": 7.3, "optB86b-vdW": 7.73}}}}, "notes_on_the_results": {"doubts": ["The route as an interstitial has doubts, which its own record lists."]}, "run_times": ["r²SCAN relaxation of the perfect supercell, in our DFT code (96 atoms): 46 s on 16 vCPUs (AMD EPYC).", "r²SCAN single points at the full cutoff, on the fine mesh with a search for lower electronic states, and on the coarse mesh, in our DFT code (96 atoms): 579 s on 16 vCPUs (AMD EPYC).", "single points in PBEsol, RPBE, optB86b-vdW, in our DFT code (96 atoms): 85 s on 8 vCPUs (AMD EPYC).", "relaxations of a reference crystal or molecule in each functional, in our DFT code, 8 runs (1 to 6 atoms): 7 to 14 s each on 8 vCPUs (AMD EPYC).", "a search for single sites' forms with the learned potential PET-OMat-S 1.0, which only proposes structures (96 atoms): 61 s on 4 vCPUs (AMD EPYC).", "r²SCAN relaxations of one site, in our DFT code (96 atoms): 125 s on 8 vCPUs (AMD EPYC 9755).", "r²SCAN single points at the full cutoff, on the fine mesh with a search for lower electronic states, and on the coarse mesh, in our DFT code, 5 runs (96 to 97 atoms): 35 to 45 s each on one H100.", "single points in PBEsol, RPBE, optB86b-vdW, in our DFT code, 2 runs (96 to 97 atoms): 15 to 20 s each on one H100.", "a search for forms and paths with the learned potential PET-OMat-S 1.0, which only proposes structures, 2 runs (97 atoms): 2,605 to 3,617 s each on 8 vCPUs (AMD EPYC).", "a stretch of the search for the lowest path, which is many r²SCAN relaxations and elastic bands, in our DFT code, 3 runs (97 atoms): 262 to 804 s each on one H100.", "a search for forms and paths with the learned potential PET-MAD-S 1.6, which only proposes structures (97 atoms): 4,478 s on 8 vCPUs (AMD EPYC)."]}